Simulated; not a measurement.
{"property": "local vibrational modes of a defect", "host": "diamond", "formula": "C", "defect": "B on a site of C paired with Ge on a site of C", "symbol": "B_C–Ge_C", "charge": "+1", "space_group_of_the_host": "Fd-3m", "series": ["Local modes of B on a site of C paired with another defect, in diamond", "Local modes of B_C–Ge_C in diamond, by charge", "Local modes of B_C–Ge_C(+1) across hosts"], "method": "Every value is calculated by DFT, and not measured, in the plane-wave PAW program VASP 6.6.1, and is in the meta-GGA r²SCAN unless it's under another method's name. The cell has 96 sites, on the lattice of r²SCAN in our DFT code, with one mean-value k-point, a cutoff of 500 eV and the PAW files B_GW, C_GW_new and Ge_d. Its charge has a uniform background, and its forces no correction for that. Each run began with a rough one in PBEsol, from neutral atoms, whose mismatch in charge can set off a BRMIX warning there. The form and spin that it starts from were the lowest at this charge in HSE06, in a search of many sites, shapes and spins in our DFT code, on an earlier build, in which this charge is stable for some Fermi levels. That leaves out states whose carrier spreads into the host's bands. Such a search misses a lower form in about 4% of cases. r²SCAN relaxed that start, and moved the light atom (B#1) by ±0.02 Å along three axes. The other force constants began as the perfect supercell's in r²SCAN, with guessed springs for new bonds. Those that a local mode needs were then calculated, by further moves along it, until at least 95% of it lay along calculated moves. That analysis is by our own code. To compare methods, the screened hybrid HSE06 and the GGAs PBEsol and RPBE were each set to relax the defect in that cell, and to move one light atom there along its stiffest axis. All keep that one lattice. Each method's own would change its values. There is no dispersion term, spin–orbit coupling, temperature or zero-point expansion of the lattice.", "lab_check": "For modes of heavier atoms, r²SCAN passed a check against 45 measured lines in semiconductors, with none in an oxide. It found no mode for one. Its harmonic values of the rest were 2.0% off on average and 9% at worst, and its changes between defects in one host were 8% off, with the right sign in 269 of the 270 that were over 3%. HSE06 was about 2% off, and PBEsol and RPBE 3 to 4% too low. Over both H and heavier atoms, 45 isotope shifts were 4.6% off. Most of the measured lines were read in abstracts, reviews and tables, and no mode in a gap of the host's bands was among them.", "known_error": "In 95 defects in oxides, nitrides and other crystals with wide gaps, a cell of about twice this size changed local modes by 0.5% on average and 2.6% at most, but for one that relaxed otherwise. A 2×2×2 k-mesh changed those of about 120 defects by 0.2% on average and 3% at most. Harder PAW files at 950 eV changed 115 defects' modes by 0.5% on average and 7% at most. Moving every atom changed three defects' by at most 0.2%. A mode near a band's edge can count as local in one cell and not in another, and one can be missed if it's weakly localised, above all in a gap, or if it lies mostly on a displaced neighbour. Under 1,000 cm⁻¹ HSE06's values, which come from its forces, are now and then rough. ", "definitions": "A local mode here lies outside the perfect crystal's phonon bands (over 1% above their top, or in a gap and 2.5% clear of them), and has at least 30% of its kinetic energy on the light atoms and their neighbours. The defect's other atoms may have modes of their own, which are given apart, and only where they were calculated and lie over 2% above the bands. The point group is that of the atoms within about 3 Å of the defect, to 0.05 Å. Modes that it makes degenerate are given as one, at their mean, since the cell's shape and its k-points can split them, and can lower the point group too. Wavenumbers are harmonic unless they're called anharmonic, and are for each element's commonest isotope. Whether a mode shows in infrared absorption or Raman scattering isn't calculated. A light atom's force constants and own wavenumbers are with every other atom held, along its three principal axes, and aren't lines of a spectrum. Its quartiles are those of the wavenumbers among which its kinetic energy along that axis is shared once all atoms move. Inside the host's bands these are rough, since they rest mostly on the perfect crystal's force constants, and are no sharp lines. A small v is a vacancy.", "structure_in_r²SCAN": {"shape": "One B lies 0.40 Å from a 4-fold site of C, with 3 C at 1.52 to 1.53 Å and 1 Ge at 1.91 Å. One Ge lies on a 4-fold site of C, with 3 C at 1.76 to 1.77 Å and 1 B at 1.91 Å. Those two atoms are 1.91 Å apart.", "point_group": "C3v", "atoms_Å": {"B#1": "0.000 0.000 0.000", "C#2": "-0.686 0.678 -1.175", "C#3": "-0.682 -1.183 0.678", "C#4": "1.187 0.677 0.679", "Ge#5": "1.094 -1.113 -1.108"}, "largest_force_left_eV/Å": 0.004}, "electrons_in_r²SCAN": {"net_spin_μB": 0, "least_gap_within_one_spin_at_the_k_point_eV": 1.28, "energies_of_other_net_spins_above_it_unrelaxed_eV": {"2 μB": 1.21}}, "top_of_the_host's_phonon_bands_in_r²SCAN": "1349 cm⁻¹, from the force constants of a perfect cell of 216 sites.", "local_modes": "In r²SCAN none was found about B#1, whose motion is shared among the host's own modes, or only weakly localised.", "light_atoms_in_r²SCAN": [{"atom": "B#1", "neighbours_Å": {"C#2": 1.52, "C#3": 1.524, "C#4": 1.526, "Ge#5": 1.914}, "principal_axes": [{"axis": "-0.60 0.28 -0.75", "force_constant_eV/Å²": 43.2, "own_wavenumber_cm⁻¹": 1033, "quartiles_cm⁻¹": [690, 1020, 1330]}, {"axis": "0.62 0.76 -0.21", "force_constant_eV/Å²": 42.6, "own_wavenumber_cm⁻¹": 1026, "quartiles_cm⁻¹": [690, 1020, 1320]}, {"axis": "-0.51 0.59 0.63", "force_constant_eV/Å²": 27.8, "own_wavenumber_cm⁻¹": 829, "quartiles_cm⁻¹": [810, 840, 850]}]}], "own_wavenumber_of_B#1_along_its_stiffest_axis": {"by_method_cm⁻¹": {"r²SCAN": 1033, "HSE06": 1034, "PBEsol": 1021, "RPBE": 1028, "r²SCAN with harder PAW files at 950 eV": 1035}, "methods'_range_as_%_of_their_mean": 1.2}, "bonds_by_method_Å": {"mean from B#1 to C#2, C#3 and C#4": {"r²SCAN": 1.524, "HSE06": 1.525, "PBEsol": 1.527, "RPBE": 1.526, "r²SCAN with harder PAW files at 950 eV": 1.524}}, "host_crystal": {"primitive_cell_Å": ["0.0000 1.7799 -1.7799", "-1.7799 -1.7799 0.0000", "0.0000 1.7799 1.7799"], "supercell_matrices": {"96 sites": [[2, 4, 4], [0, 4, 1], [-2, 0, 3]]}}, "run_times": ["r²SCAN relaxation, force constants and local modes, in VASP, in the small cell (96 atoms): 879 s on 16 vCPUs (AMD EPYC).", "HSE06 relaxation and displacements, in VASP, in the small cell (96 atoms): 921 s on 16 vCPUs (Intel Xeon).", "PBEsol relaxation and displacements, in VASP, in the small cell (96 atoms): 148 s on 16 vCPUs (AMD EPYC).", "RPBE relaxation and displacements, in VASP, in the small cell (96 atoms): 173 s on 16 vCPUs (AMD EPYC).", "r²SCAN relaxation and displacements, in VASP, in the small cell, with harder PAW files at 950 eV (96 atoms): 626 s on 16 vCPUs (AMD EPYC).", "r²SCAN single point at another spin, in VASP, in the small cell (96 atoms): 121 s on 16 vCPUs (AMD EPYC)."]}